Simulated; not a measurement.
{"material": "P-3m1 SnS₂(0001) on R-3 In₆WO₁₂(0001)", "family": "junctions of semiconductors and insulators", "design": {"substrate": "In6WO12", "film": "SnS2", "fit": 1}, "method": "One abrupt interface between two stoichiometric slabs in vacuum, at 0 K, with the film strained to the substrate. Indices are on the axes of each space group's standard setting. Each crystal was relaxed beforehand in r²SCAN+rVV10 in VASP. The learned potential PET-MAD ranked its faces and endings, and with D3 chose the arrangement, and but for magnetic metals and some other magnets set the film's thinning and inner displacements and each slab's far face, which DFT holds as they are. r²SCAN+rVV10 in our DFT code (PAW, 480 eV, dipole correction) relaxed up to 6 Å on each side of the interface, and the same atoms of each slab alone, for up to three pairs of endings. The values are those of the pair with the highest work of separation less the cost of its two cuts, which is the potential's less what the bare slabs gain in DFT. Band edges are those of the unstrained bulk crystals in HSE06, plus any spin–orbit shift from r²SCAN in VASP, lined up by the atoms' potentials in each slab's middle, and followed to the interface along any field there.", "check_against_measurements": {"summary": "The valence offsets were compared with published measurements on 103 pairs, whatever face was measured, and the conduction offsets on 40, many of them derived from measured gaps. They were 0.91 and 0.93 eV off (root mean square). Half of the valence offsets were within 0.38 eV, but 19 missed by over 1 eV, and the worst by 3.9 eV. Sorted afterwards, those with a face that is said to be made neutral by a partly filled plane, or with a warning of a field, did no better than predicting no change, and those with a gap of over 6 eV were about 1.2 eV off. The work and the dipole are unchecked. About a fifth of the library was added after this comparison: most of its magnets, ordered alloys and semimetals, every crystal of over 24 atoms, and those with Pr, Nd or a noble gas.", "properties": {"valence offset": {"bar": "missed, with a mean error in a change of 0.92 eV, against a bar of 0.35 and 1.76 for predicting no change", "least_change_taken_as_resolved": "0.95 eV"}, "conduction offset": {"bar": "missed, with a mean error in a change of 0.70 eV, against a bar of 0.35 and 1.42 for predicting no change", "least_change_taken_as_resolved": "0.95 eV"}}}, "warnings": ["Nothing tests how far the two crystals would react in time, or whether this interface could be grown. Other faces, endings or oxygen contents can give very different values."], "caution": "Some of these results are doubtful; see the notes after them.", "substrate": {"formula": "In6WO12", "space_group": "R-3", "lattice_lengths_A": [9.497, 9.497, 8.948], "face": "(0001)", "cells_in_the_ending": 1, "outer_planes_before_relaxing": "O₃, O₃ at 0.5 Å, In₃W at 0.9 Å, In₃ at 1.3 Å", "on_the_relaxed_bare_face": "each element's outermost atom lies at a depth of 0.0 Å for O, 0.8 Å for W and 0.9 Å for In", "hse06_gap_eV": 3.72, "r2scan_rvv10_gap_without_spin_orbit_coupling_eV": 2.7, "spin_orbit_coupling_included": true, "bare_ionisation_energy_eV": 8.07, "bare_electron_affinity_eV": 4.35}, "film": {"formula": "SnS2", "space_group": "P-3m1", "lattice_lengths_A": [3.664, 3.664, 5.928], "face": "(0001)", "cells_in_the_ending": 1, "outer_planes_before_relaxing": "S, Sn at 1.5 Å, S at 2.9 Å", "on_the_relaxed_bare_face": "each element's outermost atom lies at a depth of 0.0 Å for S and 1.5 Å for Sn", "note": "The lattice lengths are the unstrained crystal's, and the bare levels the strained film's.", "hse06_gap_eV": 2.28, "r2scan_rvv10_gap_without_spin_orbit_coupling_eV": 1.69, "spin_orbit_coupling_included": true, "bare_ionisation_energy_eV": 7.23, "bare_electron_affinity_eV": 4.94}, "fit": "7 cells of SnS₂(0001) on 1 of In₆WO₁₂(0001), with [5-4-10] along [11-20], in 78.1 Å² and 217 atoms; the film is strained by −2.0% and −2.0% in the plane and +2.1% along its normal", "values": {"valence_offset_eV": 0.4, "conduction_offset_eV": -1.04, "work_of_separation_J_per_m2": 0.37, "shortest_distance_across_A": 3.01, "interface_dipole_eV": -0.44, "alignment": "straddling (type I), with the lower conduction edge in SnS₂ and the higher valence edge in SnS₂"}, "standard_errors": {}, "definitions": {"valence_offset_eV": "The film's valence edge less the substrate's.", "conduction_offset_eV": "The film's conduction edge less the substrate's.", "work_of_separation_J_per_m2": "The energy to part the interface into two relaxed slabs, with the film still strained.", "shortest_distance_across_A": "The shortest distance between an atom of the substrate and one of the film.", "interface_dipole_eV": "How far joining raises the film's levels against the substrate's, from where a common vacuum level puts them."}, "search": ["the learned potential PET-MAD, with D3's dispersion, relaxed 32 placings, and has a work of separation of 0.36 J/m² for this one", "In₆WO₁₂ ends, before relaxing and in one cell of its face, in O₃, O₃ at 0.5 Å, In₃W at 0.9 Å, In₃ at 1.3 Å", "SnS₂ ends, before relaxing and in one cell of its face, in S, Sn at 1.5 Å, S at 2.9 Å"], "other_endings": [], "bonding": "shortest distance across 3.01 Å (S–O, the film's atom first); contacts within 1.17 times their covalent radii and 0.7 Å of both atoms' shortest: none", "structure": {"cell_A": [[9.497, 0.0, 0.0], [-4.748, 8.224, 0.0], [0.0, 0.0, 57.6]], "symbols": "O O O O O O In In In W In In In O O O O O O O O O O O O In In In W In In In O O O O O O O O O O O O In In In W In In In O O O O O O O O O O O O In In In W In In In O O O O O O O O O O O O In In In W In In In O O O O O O O O O O O O In In In W In In In O O O O O O O O O O O O In In In W In In In O O O O O O S Sn S S Sn S S Sn S S Sn S S Sn S S Sn S S Sn S S Sn S S Sn S S Sn S S Sn S S Sn S S Sn S S Sn S S Sn S S Sn S S Sn S S Sn S S Sn S S Sn S S Sn S S Sn S S Sn S S Sn S S Sn S S Sn S S Sn S S Sn S", "substrate_atoms": 133, "positions_from_the_learned_potential_A": [[0.8, 1.42, 7.06], [-3.93, 6.83, 7.06], [3.12, 8.22, 7.06], [4.02, 0.94, 7.5], [3.56, 4.27, 7.5], [6.67, 3.01, 7.5], [5.52, 4.82, 7.97], [6.16, 1.03, 7.97], [2.56, 2.37, 7.97], [9.49, 0.0, 7.88], [-0.98, 3.37, 8.41], [-1.34, 7.39, 8.41], [2.32, 5.69, 8.41], [0.89, 7.21, 8.55], [1.05, 3.85, 8.55], [-1.94, 5.39, 8.55], [4.11, 6.69, 9.17], [8.49, 1.32, 9.17], [1.65, 0.22, 9.17], [5.49, 4.18, 10.04], [5.62, 1.39, 10.04], [3.14, 2.66, 10.05], [-0.86, 3.71, 10.57], [-1.11, 7.11, 10.57], [1.97, 5.63, 10.57], [0.88, 7.52, 10.89], [1.32, 3.7, 10.89], [-2.21, 5.23, 10.89], [4.75, 2.74, 11.13], [3.89, 6.21, 11.27], [8.17, 1.75, 11.28], [2.18, 0.27, 11.27], [0.85, 1.81, 11.66], [-3.61, 6.59, 11.66], [2.76, 8.05, 11.66], [4.09, 1.28, 12.15], [3.81, 4.05, 12.15], [6.35, 2.9, 12.15], [0.66, 6.95, 13.01], [0.94, 4.18, 13.01], [-1.6, 5.32, 13.01], [3.9, 6.42, 13.52], [8.36, 1.64, 13.52], [1.98, 0.16, 13.52], [0.86, 2.05, 13.88], [-3.4, 6.45, 13.88], [2.54, 7.94, 13.88], [0.0, 5.48, 14.07], [3.88, 0.69, 14.27], [3.4, 4.52, 14.27], [6.96, 3.02, 14.27], [5.6, 4.54, 14.62], [5.88, 1.1, 14.62], [2.76, 2.58, 14.62], [-0.66, 4.02, 15.13], [-0.94, 6.79, 15.13], [1.6, 5.64, 15.13], [0.66, 1.47, 16.0], [-3.81, 6.92, 16.0], [3.15, 8.06, 16.0], [3.9, 0.94, 16.51], [3.61, 4.38, 16.51], [6.73, 2.9, 16.51], [5.61, 4.8, 16.86], [6.1, 0.97, 16.86], [2.54, 2.46, 16.86], [0.0, 0.0, 17.06], [-0.86, 3.43, 17.25], [-1.35, 7.26, 17.25], [2.21, 5.76, 17.25], [0.85, 7.28, 17.61], [1.13, 3.85, 17.61], [-1.98, 5.32, 17.61], [4.09, 6.76, 18.12], [8.56, 1.3, 18.12], [1.6, 0.16, 18.12], [5.41, 4.21, 18.98], [5.69, 1.44, 18.98], [3.15, 2.58, 18.98], [-0.85, 3.68, 19.49], [-1.13, 7.12, 19.49], [1.98, 5.65, 19.49], [0.86, 7.54, 19.84], [1.35, 3.71, 19.84], [-2.21, 5.2, 19.84], [4.75, 2.74, 20.04], [3.88, 6.17, 20.24], [8.15, 1.78, 20.24], [2.21, 0.28, 20.24], [0.85, 1.8, 20.59], [-3.61, 6.59, 20.59], [2.76, 8.06, 20.59], [4.09, 1.28, 21.1], [3.81, 4.05, 21.1], [6.35, 2.9, 21.1], [0.71, 6.92, 21.96], [0.89, 4.15, 21.97], [-1.6, 5.38, 21.97], [3.9, 6.41, 22.45], [8.35, 1.64, 22.45], [2.0, 0.17, 22.45], [0.86, 2.02, 22.82], [-3.43, 6.46, 22.82], [2.56, 7.96, 22.82], [-0.0, 5.48, 23.0], [3.86, 0.71, 23.23], [3.43, 4.52, 23.23], [6.95, 2.99, 23.23], [5.6, 4.51, 23.55], [5.86, 1.11, 23.55], [2.78, 2.59, 23.55], [-0.76, 4.06, 24.08], [-0.85, 6.85, 24.09], [1.61, 5.53, 24.09], [0.67, 1.5, 24.9], [-3.77, 6.89, 24.9], [3.12, 8.06, 24.89], [3.88, 1.01, 25.58], [3.69, 4.35, 25.59], [6.68, 2.85, 25.58], [5.7, 4.86, 25.72], [6.1, 0.85, 25.72], [2.43, 2.5, 25.73], [4.74, 8.22, 26.12], [-0.81, 3.43, 26.17], [-1.38, 7.2, 26.17], [2.17, 5.8, 26.18], [0.76, 7.28, 26.62], [1.17, 3.92, 26.63], [-1.94, 5.24, 26.62], [3.96, 6.8, 26.98], [8.65, 1.39, 26.99], [1.62, 0.03, 26.99], [2.03, 5.87, 50.54], [2.71, 7.83, 49.05], [0.67, 7.43, 47.56], [2.02, 5.86, 44.52], [2.7, 7.82, 43.03], [0.66, 7.43, 41.54], [2.02, 5.86, 38.47], [2.7, 7.82, 36.98], [0.66, 7.43, 35.49], [-0.01, 5.48, 32.38], [0.67, 7.44, 30.9], [-1.37, 7.06, 29.44], [2.71, 2.34, 50.54], [3.39, 4.3, 49.05], [1.35, 3.91, 47.56], [2.7, 2.34, 44.52], [3.38, 4.3, 43.03], [1.34, 3.91, 41.54], [2.7, 2.34, 38.47], [3.38, 4.3, 36.98], [1.34, 3.91, 35.49], [0.68, 1.99, 32.43], [1.35, 3.91, 30.89], [-0.71, 3.5, 29.44], [-0.68, 3.52, 50.54], [-0.0, 5.48, 49.05], [-2.04, 5.08, 47.56], [-0.69, 3.51, 44.52], [-0.01, 5.47, 43.03], [-2.05, 5.08, 41.54], [-0.69, 3.51, 38.47], [-0.01, 5.47, 36.98], [-2.05, 5.08, 35.49], [6.75, 3.13, 32.4], [-2.05, 5.08, 30.89], [5.4, 4.71, 29.41], [-1.36, 7.04, 50.54], [4.07, 0.78, 49.05], [2.03, 0.38, 47.56], [-1.37, 7.04, 44.52], [4.06, 0.77, 43.03], [2.02, 0.38, 41.54], [-1.37, 7.04, 38.47], [4.06, 0.77, 36.98], [2.02, 0.38, 35.49], [-3.38, 6.62, 32.43], [2.02, 0.39, 30.96], [4.74, 8.22, 29.54], [4.74, 8.22, 50.54], [0.68, 1.95, 49.05], [8.13, 1.56, 47.56], [4.73, 8.21, 44.52], [0.66, 1.95, 43.03], [8.13, 1.56, 41.54], [4.73, 8.21, 38.47], [0.66, 1.95, 36.98], [8.13, 1.56, 35.49], [2.66, 7.82, 32.43], [8.13, 1.56, 30.96], [6.11, 1.17, 29.41], [6.1, 1.17, 50.54], [6.78, 3.13, 49.05], [4.74, 2.73, 47.56], [6.09, 1.16, 44.52], [6.77, 3.12, 43.03], [4.73, 2.73, 41.54], [6.09, 1.16, 38.47], [6.77, 3.12, 36.98], [4.73, 2.73, 35.49], [4.07, 0.79, 32.4], [4.74, 2.74, 30.88], [2.69, 2.33, 29.41], [5.42, 4.69, 50.54], [-3.39, 6.65, 49.05], [4.07, 6.26, 47.56], [5.41, 4.69, 44.52], [-3.41, 6.65, 43.03], [4.06, 6.26, 41.54], [5.41, 4.69, 38.47], [-3.41, 6.65, 36.98], [4.06, 6.26, 35.49], [3.38, 4.28, 32.4], [4.06, 6.26, 30.97], [2.04, 5.86, 29.44]], "relaxed_positions_A": [[0.8, 1.42, 7.06], [-3.93, 6.83, 7.06], [3.12, 8.22, 7.06], [4.02, 0.94, 7.5], [3.56, 4.27, 7.5], [6.67, 3.01, 7.5], [5.52, 4.82, 7.97], [6.16, 1.03, 7.97], [2.56, 2.37, 7.97], [9.49, 0.0, 7.88], [-0.98, 3.37, 8.41], [-1.34, 7.39, 8.41], [2.32, 5.69, 8.41], [0.89, 7.21, 8.55], [1.05, 3.85, 8.55], [-1.94, 5.39, 8.55], [4.11, 6.69, 9.17], [8.49, 1.32, 9.17], [1.65, 0.22, 9.17], [5.49, 4.18, 10.04], [5.62, 1.39, 10.04], [3.14, 2.66, 10.05], [-0.86, 3.71, 10.57], [-1.11, 7.11, 10.57], [1.97, 5.63, 10.57], [0.88, 7.52, 10.89], [1.32, 3.7, 10.89], [-2.21, 5.23, 10.89], [4.75, 2.74, 11.13], [3.89, 6.21, 11.27], [8.17, 1.75, 11.28], [2.18, 0.27, 11.27], [0.85, 1.81, 11.66], [-3.61, 6.59, 11.66], [2.76, 8.05, 11.66], [4.09, 1.28, 12.15], [3.81, 4.05, 12.15], [6.35, 2.9, 12.15], [0.66, 6.95, 13.01], [0.94, 4.18, 13.01], [-1.6, 5.32, 13.01], [3.9, 6.42, 13.52], [8.36, 1.64, 13.52], [1.98, 0.16, 13.52], [0.86, 2.05, 13.88], [-3.4, 6.45, 13.88], [2.54, 7.94, 13.88], [0.0, 5.48, 14.07], [3.88, 0.69, 14.27], [3.4, 4.52, 14.27], [6.96, 3.02, 14.27], [5.6, 4.54, 14.62], [5.88, 1.1, 14.62], [2.76, 2.58, 14.62], [-0.66, 4.02, 15.13], [-0.94, 6.79, 15.13], [1.6, 5.64, 15.13], [0.66, 1.47, 16.0], [-3.81, 6.92, 16.0], [3.15, 8.06, 16.0], [3.9, 0.94, 16.51], [3.61, 4.38, 16.51], [6.73, 2.9, 16.51], [5.61, 4.8, 16.86], [6.1, 0.97, 16.86], [2.54, 2.46, 16.86], [0.0, 0.0, 17.06], [-0.86, 3.43, 17.25], [-1.35, 7.26, 17.25], [2.21, 5.76, 17.25], [0.85, 7.28, 17.61], [1.13, 3.85, 17.61], [-1.98, 5.32, 17.61], [4.09, 6.76, 18.12], [8.56, 1.3, 18.12], [1.6, 0.16, 18.12], [5.41, 4.21, 18.98], [5.69, 1.44, 18.98], [3.15, 2.58, 18.98], [-0.85, 3.68, 19.49], [-1.13, 7.12, 19.49], [1.98, 5.65, 19.49], [0.86, 7.54, 19.84], [1.35, 3.71, 19.84], [-2.21, 5.2, 19.84], [4.75, 2.74, 20.04], [3.88, 6.17, 20.24], [8.15, 1.78, 20.24], [2.21, 0.28, 20.24], [0.85, 1.8, 20.59], [-3.61, 6.59, 20.59], [2.76, 8.06, 20.59], [4.09, 1.28, 21.1], [3.81, 4.05, 21.1], [6.35, 2.9, 21.1], [0.71, 6.92, 21.96], [0.89, 4.15, 21.96], [-1.6, 5.38, 21.96], [3.9, 6.41, 22.45], [8.35, 1.65, 22.45], [2.0, 0.17, 22.45], [0.86, 2.02, 22.82], [-3.43, 6.47, 22.82], [2.57, 7.96, 22.82], [-0.0, 5.48, 23.01], [3.87, 0.71, 23.24], [3.43, 4.52, 23.24], [6.95, 2.99, 23.24], [5.6, 4.52, 23.56], [5.86, 1.11, 23.55], [2.78, 2.59, 23.56], [-0.77, 4.06, 24.09], [-0.85, 6.85, 24.09], [1.61, 5.53, 24.09], [0.66, 1.51, 24.89], [-3.77, 6.9, 24.89], [3.11, 8.04, 24.89], [3.89, 1.01, 25.59], [3.68, 4.35, 25.59], [6.67, 2.86, 25.59], [5.69, 4.87, 25.73], [6.12, 0.86, 25.73], [2.43, 2.5, 25.73], [4.75, 8.22, 26.12], [-0.82, 3.43, 26.18], [-1.37, 7.22, 26.18], [2.18, 5.79, 26.18], [0.77, 7.28, 26.62], [1.17, 3.91, 26.62], [-1.94, 5.25, 26.62], [3.98, 6.78, 26.97], [8.63, 1.38, 26.97], [1.63, 0.06, 26.97], [2.03, 5.87, 50.57], [2.71, 7.83, 49.08], [0.68, 7.43, 47.59], [2.02, 5.86, 44.55], [2.7, 7.82, 43.06], [0.67, 7.44, 41.57], [2.02, 5.86, 38.5], [2.7, 7.82, 37.0], [0.67, 7.44, 35.51], [-0.01, 5.47, 32.35], [0.67, 7.44, 30.87], [-1.37, 7.06, 29.4], [2.71, 2.34, 50.57], [3.39, 4.3, 49.08], [1.35, 3.91, 47.59], [2.7, 2.34, 44.55], [3.38, 4.3, 43.06], [1.34, 3.91, 41.57], [2.7, 2.34, 38.5], [3.38, 4.3, 37.0], [1.34, 3.91, 35.51], [0.68, 1.99, 32.41], [1.35, 3.91, 30.87], [-0.7, 3.5, 29.4], [-0.68, 3.52, 50.57], [0.0, 5.48, 49.08], [-2.04, 5.08, 47.59], [-0.69, 3.51, 44.55], [-0.01, 5.48, 43.06], [-2.05, 5.09, 41.57], [-0.69, 3.51, 38.5], [-0.01, 5.48, 37.0], [-2.05, 5.09, 35.51], [6.76, 3.13, 32.37], [-2.05, 5.08, 30.87], [5.4, 4.71, 29.38], [-1.36, 7.04, 50.57], [4.07, 0.78, 49.08], [2.03, 0.38, 47.59], [-1.37, 7.04, 44.55], [4.06, 0.78, 43.06], [2.02, 0.39, 41.57], [-1.37, 7.04, 38.5], [4.06, 0.78, 37.0], [2.02, 0.39, 35.51], [-3.38, 6.62, 32.41], [2.02, 0.39, 30.94], [4.74, 8.22, 29.51], [4.75, 8.22, 50.57], [0.68, 1.95, 49.08], [8.14, 1.56, 47.59], [4.74, 8.21, 44.55], [0.67, 1.95, 43.06], [8.13, 1.56, 41.57], [4.74, 8.21, 38.5], [0.67, 1.95, 37.0], [8.13, 1.56, 35.51], [2.66, 7.82, 32.41], [8.13, 1.55, 30.94], [6.11, 1.17, 29.38], [6.1, 1.17, 50.57], [6.78, 3.13, 49.08], [4.75, 2.73, 47.59], [6.09, 1.16, 44.55], [6.77, 3.13, 43.06], [4.74, 2.74, 41.57], [6.09, 1.16, 38.5], [6.77, 3.13, 37.0], [4.74, 2.74, 35.51], [4.07, 0.79, 32.37], [4.74, 2.73, 30.85], [2.7, 2.32, 29.38], [5.43, 4.69, 50.57], [-3.39, 6.65, 49.08], [4.07, 6.26, 47.59], [5.42, 4.69, 44.55], [-3.4, 6.65, 43.06], [4.06, 6.26, 41.57], [5.42, 4.69, 38.5], [-3.4, 6.65, 37.0], [4.06, 6.26, 35.51], [3.38, 4.28, 32.37], [4.06, 6.26, 30.94], [2.04, 5.86, 29.4]], "largest_force_eV_per_A": 0.051}, "notes_on_the_results": {"warnings": ["The joined cell has rearranged, moving an atom of S in SnS₂ by 2.1 Å, and another search could end elsewhere.", "Alone, the slab of SnS₂ has rearranged, moving an atom of S by 2.1 Å, much as in the joined cell. Its bare levels are that slab's, and the work is measured against it."]}, "run_times": ["structure search with the learned potential PET-MAD and D3 (217 atoms): 566 s on 16 vCPUs (AMD EPYC).", "r²SCAN+rVV10 potentials and edges of a bulk crystal in our DFT code, 2 runs (3 to 19 atoms): 4 to 9 s each on 16 vCPUs (AMD EPYC, Intel Xeon).", "HSE06 band edges of a bulk crystal in our DFT code (19 atoms): 12 s on 60 vCPUs (AMD EPYC).", "HSE06 band edges of a bulk crystal in our DFT code (3 atoms): 7 s on 16 vCPUs (Intel Xeon).", "r²SCAN+rVV10 relaxation of a slab in our DFT code, 3 runs (84 to 217 atoms): 72 to 322 s each on 16 vCPUs (AMD EPYC, Intel Xeon).", "r²SCAN+rVV10 single point of a slab in our DFT code (217 atoms): 502 s on 60 vCPUs (Intel Xeon).", "r²SCAN+rVV10 single point of a slab in our DFT code, 2 runs (84 to 133 atoms): 163 to 253 s each on 16 vCPUs (Intel Xeon)."]}